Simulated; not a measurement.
{"property": "energy of slip along a plane", "host": "Zr", "host_structure": "hcp", "slip": "slip by 1/3[-1 2 -1 0] on (1 0 -1 0)", "condition": "+3% of normal strain", "series": ["The slip by 1/3[-1 2 -1 0] on (1 0 -1 0) in hcp Zr, by normal strain"], "definition": "It's the generalised stacking-fault energy: the excess over the perfect crystal, for each unit of area, as the crystal above a plane slips on that below. Its highest value is the unstable fault energy, and isn't a dislocation's Peierls barrier. On the straight path the atoms and the cell relax only along the normal. Its second half mirrors its first. No atom relaxes along the vector, and the plane keeps its smallest cell, so a lower route may exist. The strain lies along the normal, with the plane's lattice held. Every functional's energy is at r²SCAN's constant normal stress, and counts the work done against that, which is most of the strain's effect, so their agreement on it says little.", "method": "r²SCAN, with plane waves and PAW, in a leaning periodic cell of 16 atoms with no vacuum, and one slip plane in its 23 Å. The learned potential PET-MAD mapped 121 shifts, up to 1.1 Å to either side of the straight path, in the unstrained neutral crystal. It found no route over 4% lower, and r²SCAN's top fell by under 2% when it was shaken and freed sideways. The plane waves faded out smoothly about a cutoff of 300 eV, with Gaussian smearing of 0.2 eV, and energies are taken to zero width. It was relaxed on 14×9×2 k-points, and its energy is on 27×17×4. The DFT code's search for lower electronic states ran on each final structure, and included magnetic ones. PBEsol, RPBE and LDA repeated the highest points as single points on r²SCAN's structures, at 300, 300 and 300 eV. The structures were scaled by 0.986 for PBEsol, 1.007 for RPBE and 0.976 for LDA, which brings the pure host to that functional's own volume. There is no spin–orbit coupling, and no vibration or temperature. Neighbours are listed out to 3.89 Å, or to 1.22 times the nearest one's distance if that is more.", "known_errors": "The energy of slip hasn't been checked against measurements. Cells half as long again moved six curves' tops by 0.3% on average. A search on a wider grid, with about four times the points, found no lower unbroken path for any of 20 curves drawn at random. The effect of strain or of carriers hasn't been checked against measurements.", "geometry_r2SCAN": {"vector_in_the_printed_cells_ang": [-3.245, 0.0, 0.0], "its_length_ang": 3.245, "gap_between_the_atomic_planes_ang": 1.874}, "straight_path": {"highest_energy_mJ_per_m2": {"r2SCAN": 181, "PBEsol": 135, "RPBE": 160, "LDA": 111}, "agreement": "The methods agree on the sign. They span 70, or 48% of their mean size.", "its_share_of_the_vector": 0.33, "steepest_slope_r2SCAN_GPa": 2.35, "curve_r2SCAN": {"share_of_the_vector": [0.083, 0.167, 0.25, 0.333, 0.417, 0.5], "energy_mJ_per_m2": [38.8, 101, 157, 181, 147, 116], "restoring_stress_GPa": [2.2, 2.33, 1.53, -0.33, -1.64, 0.0], "expansion_along_the_normal_ang": [0.02, 0.06, 0.11, 0.15, 0.19, 0.21], "shortest_distance_across_the_plane_ang": ["Zr–Zr 3.21", "Zr–Zr 3.16", "Zr–Zr 3.13", "Zr–Zr 3.08", "Zr–Zr 3.03", "Zr–Zr 3.01"]}, "at_the_highest_point_r2SCAN": {"on_the_coarser_mesh_mJ_per_m2": 182, "nearest_inequivalent_atoms": [{"element": "Zr", "height_ang": -4.96, "neighbours_ang": "2 Zr at 3.150, 4 Zr at 3.236, 2 Zr at 3.245, 2 Zr at 3.276, 2 Zr at 3.293"}, {"element": "Zr", "height_ang": -3.87, "neighbours_ang": "2 Zr at 3.117, 4 Zr at 3.236, 2 Zr at 3.245, 2 Zr at 3.326, 2 Zr at 3.371"}, {"element": "Zr", "height_ang": -2.12, "neighbours_ang": "1 Zr at 3.081, 2 Zr at 3.117, 2 Zr at 3.245, 6 Zr at 3.275"}, {"element": "Zr", "height_ang": -0.92, "neighbours_ang": "1 Zr at 3.081, 2 Zr at 3.245, 4 Zr at 3.274, 2 Zr at 3.342, 2 Zr at 3.371, 2 Zr at 3.831"}], "cell_ang": [[3.245, 0.0, 0.0], [0.0, 5.155, 0.0], [-1.081, 0.0, 23.305]], "atoms_ang": ["Zr 0.000 3.866 0.859", "Zr 1.622 1.289 1.896", "Zr 1.622 3.866 3.747", "Zr 0.000 1.289 4.803", "Zr 0.000 3.866 6.613", "Zr 1.622 1.289 7.706", "Zr 1.622 3.866 9.460", "Zr 0.000 1.289 10.662", "Zr 2.163 3.866 12.493", "Zr 0.541 1.289 13.695", "Zr 0.541 3.866 15.448", "Zr 2.163 1.289 16.541", "Zr 2.163 3.866 18.351", "Zr 0.541 1.289 19.407", "Zr 0.541 3.866 21.258", "Zr 2.163 1.289 22.296"]}}, "perfect_crystal_r2SCAN": {"space_group": "P6_3/mmc (194)", "unstrained_cell_to_which_the_indices_refer": {"a_ang": 3.245, "b_ang": 3.245, "c_ang": 5.155, "alpha": 90.0, "beta": 90.0, "gamma": 120.0}, "bulk_modulus_at_fixed_shape_and_sites_GPa": 95, "stress_xx_yy_zz_GPa_tension_positive": [1.9, 1.8, 4.2], "atoms": [{"element": "Zr", "neighbours_ang": "2 Zr at 3.187, 4 Zr at 3.212, 2 Zr at 3.245, 4 Zr at 3.318"}]}, "run_times": ["r²SCAN relaxation of the perfect crystal, in the DFT code (2 atoms): 15 s on 8 vCPUs (AMD EPYC).", "a search of paths of slip on the learned potential PET-MAD (10 atoms): 21 s on 16 vCPUs (AMD EPYC).", "r²SCAN single points of the perfect crystal, in the DFT code (16 atoms): 342 s on 8 vCPUs (Intel Xeon).", "r²SCAN relaxations and single points along a slip, in the DFT code, 2 runs (16 atoms): 1,081 to 1,701 s each on 16 vCPUs (AMD EPYC 9755, Intel Xeon 6975P-C).", "PBEsol search for the perfect crystal's volume, in the DFT code (2 atoms): 27 s on 8 vCPUs (Intel Xeon).", "PBEsol single points on r²SCAN's structures, in the DFT code (16 atoms): 182 s on 16 vCPUs (Intel Xeon 6975P-C).", "RPBE search for the perfect crystal's volume, in the DFT code (2 atoms): 25 s on 8 vCPUs (Intel Xeon).", "RPBE single points on r²SCAN's structures, in the DFT code (16 atoms): 195 s on 16 vCPUs (Intel Xeon 6975P-C).", "LDA search for the perfect crystal's volume, in the DFT code (2 atoms): 25 s on 8 vCPUs (Intel Xeon).", "LDA single points on r²SCAN's structures, in the DFT code (16 atoms): 339 s on 16 vCPUs (Intel Xeon Platinum 8259CL)."]}